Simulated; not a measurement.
{"material": "P4/mbm Mo₃B₂(100) on R-3m YOF(01-12)", "family": "metals on semiconductors and insulators", "design": {"substrate": "YOF", "film": "Mo3B2", "fit": 1}, "method": "One abrupt interface between two stoichiometric slabs in vacuum, at 0 K, with the film strained to the substrate. Indices are on the axes of each space group's standard setting. Each crystal was relaxed beforehand in r²SCAN+rVV10 in VASP. The learned potential PET-MAD ranked its faces and endings, and with D3 chose the arrangement, and but for magnetic metals and some other magnets set the film's thinning and inner displacements and each slab's far face, which DFT holds as they are. r²SCAN+rVV10 in our DFT code (PAW, 480 eV, dipole correction) relaxed up to 6 Å on each side of the interface, and the same atoms of each slab alone, for up to three pairs of endings. The values are those of the pair with the highest work of separation less the cost of its two cuts, which is the potential's less what the bare slabs gain in DFT. Band edges are those of the unstrained bulk crystals in HSE06, plus any spin–orbit shift from r²SCAN in VASP, lined up by the atoms' potentials in each slab's middle, and followed to the interface along any field there.", "check_against_measurements": {"summary": "The barriers were compared with published measurements on 249 pairs, whatever face was measured and with a pair's two barriers related by its measured gap, and were 0.45 eV off for electrons and 0.53 for holes (root mean square), with the largest misses on wide gaps. Their differences between two substrates under one metal beat predicting none, though for electrons only narrowly without the gaps of over 5 eV, but those between two metals on one substrate didn't: they were 0.44 eV off against 0.38, though 70% of those measured at 0.2 eV or more had the right sign. The works were compared with those of 62 pairs, mostly from liquid drops on ceramics or glass and then raised by 28% (the median by which the solid metals' calculated surface energies exceed their liquids' measured surface tensions), and were 0.76 J/m² too high on average, most of all on nitrides, SiC and diamond, and their differences were worse than predicting none (1.04 against 0.54 J/m²). The dipole is unchecked. Where two metals' barriers were calculated to differ by 0.65 eV or more, the measured difference was typically a third of that, so a ranking of metals is the calculation's, and may not hold in real contacts. The 25 electron barriers that were calculated at 0.6 eV or less, with 1.5 eV or more for holes, were 0.5 eV too low on average. About a fifth of the library was added after this comparison: most of its magnets, ordered alloys and semimetals, every crystal of over 24 atoms, and those with Pr, Nd or a noble gas. Eleven electron barriers with those metals, seven of them Cr's, were then 0.77 eV off, or 0.43 without Cr on BN, which was 2.2 eV too low. Three more were stopped unfinished.", "properties": {"electron barrier": {"bar": "missed, with an error in a change of substrate of 0.63 eV, against a bar of 0.40 and 1.31 for predicting no change", "least_change_taken_as_resolved": "0.65 eV"}, "hole barrier": {"bar": "missed, with an error in a change of substrate of 0.80 eV, against a bar of 0.40 and 1.71 for predicting no change", "least_change_taken_as_resolved": "0.8 eV"}}, "failed": {"a barrier's change between two metals on one substrate": "an error of 0.44 eV, against a bar of 0.40 and 0.38 for predicting no change", "work of separation": "an error in a change of 1.04 J/m², against a bar of 0.45 and 0.54 for predicting no change"}}, "known_limit": "Against measurements of liquid metals on crystals with a gap, this method's works of separation did worse than predicting no change. They are those of ideal, clean faces, and can be many times the measured ones, above all on diamond, SiC and nitrides. Our DFT code often warns that a k-mesh, which is shifted off Γ, lacks the crystal's symmetry. For 107 bulk crystals with that warning, the HSE06 gaps were within 0.1 eV of VASP's. Its effect on the slabs is untested.", "warnings": ["Nothing tests how far the two crystals would react in time, or whether this interface could be grown. Other faces, endings or oxygen contents can give very different values."], "substrate": {"formula": "YOF", "space_group": "R-3m", "lattice_lengths_A": [3.786, 3.786, 18.832], "face": "(01-12)", "cells_in_the_ending": 1, "outer_planes_before_relaxing": "OF, Y₂ at 0.8 Å, OF at 1.6 Å", "on_the_relaxed_bare_face": "each element's outermost atom lies at a depth of 0.0 Å for F, 0.1 Å for O and 0.9 Å for Y", "hse06_gap_eV": 6.66, "r2scan_rvv10_gap_without_spin_orbit_coupling_eV": 5.47, "spin_orbit_coupling_included": true, "bare_ionisation_energy_eV": 7.59, "bare_electron_affinity_eV": 0.93}, "film": {"formula": "Mo3B2", "space_group": "P4/mbm", "lattice_lengths_A": [6.01, 6.01, 3.142], "face": "(100)", "cells_in_the_ending": 1, "outer_planes_before_relaxing": "Mo, B at 0.4 Å, Mo at 1.0 Å, B at 1.7 Å", "on_the_relaxed_bare_face": "each element's outermost atom lies at a depth of 0.0 Å for Mo and 0.3 Å for B", "note": "The lattice lengths are the unstrained crystal's, and the bare levels the strained film's.", "bare_work_function_eV": 4.57}, "fit": "4 cells of Mo₃B₂(100) on 3 of YOF(01-12), with [01-1] along [01-1-1], in 75.5 Å² and 188 atoms; the film is strained by +4.7% and −4.6% in the plane and +0.1% along its normal", "values": {"electron_barrier_eV": 2.16, "hole_barrier_eV": 4.5, "work_of_separation_J_per_m2": 1.3, "shortest_distance_across_A": 2.06, "interface_dipole_eV": 1.49}, "standard_errors": {}, "definitions": {"electron_barrier_eV": "The substrate's conduction edge less the Fermi level.", "hole_barrier_eV": "The Fermi level less the substrate's valence edge.", "work_of_separation_J_per_m2": "The energy to part the interface into two relaxed slabs, with the film still strained.", "shortest_distance_across_A": "The shortest distance between an atom of the substrate and one of the film.", "interface_dipole_eV": "How far joining raises the film's levels against the substrate's, from where a common vacuum level puts them."}, "search": ["the learned potential PET-MAD, with D3's dispersion, relaxed 48 placings of 3 pairs of endings, and has a work of separation of 1.56 J/m² for this one", "YOF ends, before relaxing and in one cell of its face, in OF, Y₂ at 0.8 Å, OF at 1.6 Å", "Mo₃B₂ ends, before relaxing and in one cell of its face, in Mo, B at 0.4 Å, Mo at 1.0 Å, B at 1.7 Å"], "other_endings": ["in the same DFT with Mo₃B₂ ending in B, Mo at 0.4 Å, Mo at 1.3 Å, B at 1.7 Å, which ranks 0.11 J/m² behind: electron barrier 2.62 eV, hole barrier 4.04 eV, dipole +1.18 eV and work of separation 1.50 J/m², with a bare work function of 4.73 eV for Mo₃B₂ and Mo–O nearest across (its joined cell's furthest atom, of O, moved 1.16 Å)", "in the same DFT with Mo₃B₂ ending in Mo, B at 0.7 Å, Mo at 1.0 Å, Mo at 2.0 Å, which ranks 0.15 J/m² behind: electron barrier 2.18 eV, hole barrier 4.48 eV, dipole +0.64 eV and work of separation 1.45 J/m², with a bare work function of 3.75 eV for Mo₃B₂ and Mo–O nearest across (its joined cell's furthest atom, of O, moved 0.34 Å)"], "bonding": "shortest distance across 2.06 Å (Mo–O, the film's atom first); contacts within 1.17 times their covalent radii and 0.7 Å of both atoms' shortest: Mo–O 6.6 per nm² at 2.06–2.42 Å, Mo–F 2.6 per nm² at 2.22–2.36 Å, B–Y 4.0 per nm² at 3.06–3.10 Å, Mo–Y 2.6 per nm² at 3.31–3.81 Å", "structure": {"cell_A": [[0.0, 6.647, 0.0], [-11.358, 0.0, 0.0], [0.0, 0.0, 43.2]], "symbols": "O F Y Y F O O F Y Y F O O F Y Y F O O F Y Y F O O F Y Y F O O F Y Y F O O F Y Y F O O F Y Y F O O F Y Y F O O F Y Y F O O F Y Y F O O F Y Y F O O F Y Y F O O F Y Y F O O F Y Y F O O F Y Y F O O F Y Y F O O F Y Y F O Mo B Mo B Mo Mo B Mo B Mo Mo B Mo B Mo Mo B Mo B Mo Mo B Mo B Mo Mo B Mo B Mo Mo B Mo B Mo Mo B Mo B Mo Mo B Mo B Mo Mo B Mo B Mo Mo B Mo B Mo Mo B Mo B Mo Mo B Mo B Mo Mo B Mo B Mo Mo B Mo B Mo Mo B Mo B Mo", "substrate_atoms": 108, "positions_from_the_learned_potential_A": [[-7.57, 4.6, 6.85], [-5.68, 1.25, 6.71], [-7.57, 2.54, 7.6], [-5.68, 5.51, 7.61], [-3.79, 0.27, 8.33], [-5.68, 3.37, 8.44], [-5.68, 5.73, 9.87], [-7.57, 2.28, 9.95], [-5.68, 3.61, 10.66], [-3.79, 6.62, 10.73], [-5.68, 1.32, 11.43], [-3.79, 4.49, 11.5], [-7.57, 0.18, 13.0], [-5.68, 3.33, 13.06], [-7.57, 4.68, 13.75], [-5.68, 1.06, 13.85], [-3.79, 2.41, 14.54], [-5.68, 5.57, 14.6], [-5.68, 1.26, 16.1], [-7.57, 4.41, 16.16], [-5.68, 5.76, 16.84], [-7.57, 2.14, 16.95], [-5.68, 3.49, 17.63], [-3.79, 6.64, 17.69], [-7.56, 2.38, 19.25], [-5.68, 5.47, 19.28], [-7.58, 0.22, 19.9], [-5.66, 3.2, 20.07], [-3.87, 4.51, 20.86], [-5.68, 1.04, 20.84], [-5.76, 3.3, 22.48], [-7.6, 0.2, 22.66], [-5.54, 1.2, 23.05], [-7.59, 4.38, 23.13], [-5.71, 5.62, 23.71], [-3.68, 1.99, 23.86], [-3.78, 4.6, 6.85], [-1.89, 1.25, 6.71], [-3.78, 2.54, 7.6], [-1.89, 5.51, 7.61], [-0.0, 0.27, 8.33], [-1.89, 3.37, 8.44], [-1.89, 5.73, 9.87], [-3.78, 2.28, 9.95], [-1.89, 3.61, 10.66], [-0.0, 6.62, 10.73], [-1.89, 1.32, 11.43], [-0.0, 4.49, 11.5], [-3.79, 0.18, 13.0], [-1.89, 3.33, 13.06], [-3.79, 4.68, 13.75], [-1.89, 1.06, 13.85], [-0.0, 2.41, 14.54], [-1.89, 5.57, 14.6], [-1.89, 1.26, 16.1], [-3.79, 4.41, 16.16], [-1.89, 5.76, 16.84], [-3.79, 2.14, 16.95], [-1.89, 3.49, 17.63], [-0.0, 6.64, 17.69], [-3.81, 2.33, 19.23], [-1.91, 5.45, 19.3], [-3.8, 0.15, 19.91], [-1.92, 3.21, 20.01], [-11.35, 4.6, 20.8], [-1.88, 1.03, 20.76], [-1.94, 3.4, 22.27], [-3.79, 6.51, 22.35], [-1.84, 1.21, 22.93], [-3.72, 4.2, 23.29], [-1.86, 5.62, 23.71], [-0.08, 2.29, 23.83], [-11.36, 4.6, 6.85], [-9.47, 1.25, 6.71], [-11.35, 2.54, 7.6], [-9.46, 5.51, 7.61], [-7.57, 0.27, 8.33], [-9.46, 3.37, 8.44], [-9.46, 5.73, 9.87], [-11.36, 2.28, 9.95], [-9.46, 3.61, 10.66], [-7.57, 6.62, 10.73], [-9.46, 1.32, 11.43], [-7.57, 4.49, 11.5], [-11.36, 0.18, 13.0], [-9.47, 3.33, 13.06], [0.0, 4.68, 13.75], [-9.47, 1.06, 13.85], [-7.57, 2.41, 14.54], [-9.47, 5.57, 14.6], [-9.47, 1.26, 16.1], [-11.36, 4.41, 16.16], [-9.47, 5.76, 16.84], [0.0, 2.14, 16.95], [-9.47, 3.49, 17.63], [-7.57, 6.64, 17.69], [-11.35, 2.35, 19.23], [-9.44, 5.47, 19.3], [-11.33, 0.2, 19.9], [-9.47, 3.2, 20.04], [-7.51, 4.7, 20.89], [-9.45, 1.05, 20.86], [-9.41, 3.39, 22.29], [-11.29, 6.65, 22.4], [-9.53, 1.35, 23.12], [-0.06, 4.38, 23.08], [-9.52, 5.55, 23.79], [-8.18, 2.78, 24.74], [-10.47, 0.25, 36.49], [-6.96, 4.03, 36.15], [-8.06, 6.0, 35.76], [-9.15, 1.26, 34.93], [-8.57, 3.56, 34.55], [-9.97, 6.02, 33.73], [-7.75, 5.45, 33.34], [-9.49, 1.85, 32.63], [-8.39, 6.56, 32.0], [-8.99, 4.3, 31.62], [-10.41, 0.15, 30.72], [-6.97, 4.06, 30.3], [-8.09, 5.99, 29.67], [-9.18, 1.3, 28.96], [-8.54, 3.52, 28.59], [-10.0, 6.1, 27.76], [-7.73, 5.38, 27.37], [-9.33, 1.9, 26.54], [-8.33, 6.55, 26.18], [-9.09, 4.48, 25.79], [-1.95, 5.24, 36.49], [-9.8, 2.37, 36.15], [-10.9, 4.34, 35.76], [-0.63, 6.25, 34.93], [-0.05, 1.9, 34.55], [-1.45, 4.35, 33.73], [-10.59, 3.79, 33.34], [-0.97, 0.19, 32.63], [-11.23, 4.9, 32.0], [-0.47, 2.64, 31.62], [-1.89, 5.14, 30.7], [-9.81, 2.41, 30.3], [-10.9, 4.35, 29.67], [-0.65, 6.29, 28.98], [-0.04, 1.87, 28.6], [-1.45, 4.39, 27.78], [-10.56, 3.76, 27.36], [-1.04, 0.18, 26.59], [-11.27, 4.85, 26.13], [-0.49, 2.63, 25.8], [-4.79, 3.58, 36.49], [-1.28, 0.71, 36.15], [-2.38, 2.68, 35.76], [-3.47, 4.58, 34.93], [-2.89, 0.23, 34.55], [-4.29, 2.69, 33.73], [-2.08, 2.13, 33.34], [-3.81, 5.17, 32.63], [-2.71, 3.24, 32.0], [-3.31, 0.98, 31.62], [-4.73, 3.47, 30.71], [-1.29, 0.75, 30.31], [-2.4, 2.68, 29.68], [-3.5, 4.61, 28.98], [-2.87, 0.21, 28.61], [-4.34, 2.72, 27.73], [-2.07, 2.12, 27.4], [-3.78, 5.21, 26.62], [-2.65, 3.3, 26.16], [-3.4, 1.16, 25.78], [-7.63, 1.91, 36.49], [-4.12, 5.7, 36.15], [-5.22, 1.02, 35.76], [-6.31, 2.92, 34.93], [-5.73, 5.22, 34.55], [-7.13, 1.03, 33.73], [-4.91, 0.47, 33.34], [-6.65, 3.51, 32.63], [-5.55, 1.57, 32.0], [-6.15, 5.96, 31.62], [-7.57, 1.8, 30.7], [-4.14, 5.73, 30.31], [-5.22, 1.02, 29.68], [-6.33, 2.95, 28.94], [-5.72, 5.17, 28.6], [-7.14, 1.02, 27.78], [-4.9, 0.44, 27.39], [-6.76, 3.4, 26.49], [-5.61, 1.49, 26.12], [-6.14, 5.96, 25.83]], "relaxed_positions_A": [[-7.57, 4.6, 6.85], [-5.68, 1.25, 6.71], [-7.57, 2.54, 7.6], [-5.68, 5.51, 7.61], [-3.79, 0.27, 8.33], [-5.68, 3.37, 8.44], [-5.68, 5.73, 9.87], [-7.57, 2.28, 9.95], [-5.68, 3.61, 10.66], [-3.79, 6.62, 10.73], [-5.68, 1.32, 11.43], [-3.79, 4.49, 11.5], [-7.57, 0.18, 13.0], [-5.68, 3.33, 13.06], [-7.57, 4.68, 13.75], [-5.68, 1.06, 13.85], [-3.79, 2.41, 14.54], [-5.68, 5.57, 14.6], [-5.68, 1.26, 16.1], [-7.57, 4.41, 16.16], [-5.68, 5.76, 16.84], [-7.57, 2.14, 16.95], [-5.68, 3.49, 17.63], [-3.79, 6.64, 17.69], [-7.56, 2.38, 19.21], [-5.7, 5.48, 19.24], [-7.58, 0.23, 19.95], [-5.66, 3.21, 20.09], [-3.85, 4.52, 20.75], [-5.68, 1.06, 20.8], [-5.74, 3.3, 22.44], [-7.62, 0.28, 22.56], [-5.53, 1.2, 23.06], [-7.59, 4.33, 23.13], [-5.8, 5.66, 23.63], [-3.68, 1.95, 23.85], [-3.78, 4.6, 6.85], [-1.89, 1.25, 6.71], [-3.78, 2.54, 7.6], [-1.89, 5.51, 7.61], [-0.0, 0.27, 8.33], [-1.89, 3.37, 8.44], [-1.89, 5.73, 9.87], [-3.78, 2.28, 9.95], [-1.89, 3.61, 10.66], [-0.0, 6.62, 10.73], [-1.89, 1.32, 11.43], [-0.0, 4.49, 11.5], [-3.79, 0.18, 13.0], [-1.89, 3.33, 13.06], [-3.79, 4.68, 13.75], [-1.89, 1.06, 13.85], [0.0, 2.41, 14.54], [-1.89, 5.57, 14.6], [-1.89, 1.26, 16.1], [-3.79, 4.41, 16.16], [-1.89, 5.76, 16.84], [-3.79, 2.14, 16.95], [-1.89, 3.49, 17.63], [0.0, 6.64, 17.69], [-3.81, 2.32, 19.2], [-1.9, 5.45, 19.25], [-3.79, 0.14, 19.94], [-1.93, 3.21, 20.04], [-11.36, 4.6, 20.77], [-1.88, 1.03, 20.73], [-1.95, 3.37, 22.24], [-3.83, 6.5, 22.29], [-1.83, 1.21, 22.95], [-3.72, 4.2, 23.38], [-1.87, 5.6, 23.51], [-0.07, 2.32, 23.79], [-11.36, 4.6, 6.85], [-9.47, 1.25, 6.71], [-11.35, 2.54, 7.6], [-9.46, 5.51, 7.61], [-7.57, 0.27, 8.33], [-9.46, 3.37, 8.44], [-9.46, 5.73, 9.87], [-11.36, 2.28, 9.95], [-9.46, 3.61, 10.66], [-7.57, 6.62, 10.73], [-9.46, 1.32, 11.43], [-7.57, 4.49, 11.5], [-11.36, 0.18, 13.0], [-9.47, 3.33, 13.06], [0.0, 4.68, 13.75], [-9.47, 1.06, 13.85], [-7.57, 2.41, 14.54], [-9.47, 5.57, 14.6], [-9.47, 1.26, 16.1], [-11.36, 4.41, 16.16], [-9.47, 5.76, 16.84], [0.0, 2.14, 16.95], [-9.47, 3.49, 17.63], [-7.57, 6.64, 17.69], [-11.36, 2.35, 19.2], [-9.44, 5.47, 19.26], [-11.33, 0.2, 19.92], [-9.47, 3.2, 20.04], [-7.51, 4.7, 20.86], [-9.46, 1.07, 20.79], [-9.41, 3.37, 22.25], [-11.25, 6.67, 22.37], [-9.52, 1.35, 23.19], [-0.04, 4.39, 23.07], [-9.49, 5.53, 23.75], [-8.22, 2.73, 24.67], [-10.47, 0.25, 36.47], [-6.95, 4.03, 36.13], [-8.06, 6.0, 35.75], [-9.15, 1.26, 34.91], [-8.57, 3.56, 34.54], [-9.97, 6.01, 33.72], [-7.75, 5.45, 33.32], [-9.49, 1.85, 32.61], [-8.38, 6.56, 31.98], [-8.99, 4.3, 31.6], [-10.41, 0.14, 30.73], [-6.97, 4.07, 30.29], [-8.08, 5.99, 29.65], [-9.17, 1.3, 28.95], [-8.53, 3.52, 28.56], [-10.0, 6.12, 27.76], [-7.73, 5.41, 27.36], [-9.34, 1.87, 26.48], [-8.34, 6.56, 26.15], [-9.05, 4.45, 25.81], [-1.95, 5.24, 36.47], [-9.79, 2.37, 36.13], [-10.9, 4.34, 35.75], [-0.63, 6.24, 34.91], [-0.05, 1.89, 34.54], [-1.45, 4.35, 33.72], [-10.59, 3.79, 33.32], [-0.97, 0.19, 32.61], [-11.22, 4.9, 31.98], [-0.47, 2.64, 31.6], [-1.89, 5.12, 30.73], [-9.81, 2.41, 30.29], [-10.88, 4.35, 29.65], [-0.64, 6.29, 28.98], [-0.04, 1.87, 28.58], [-1.46, 4.42, 27.78], [-10.57, 3.77, 27.35], [-1.01, 0.17, 26.52], [-11.25, 4.88, 26.11], [-0.48, 2.66, 25.78], [-4.79, 3.58, 36.47], [-1.27, 0.71, 36.13], [-2.38, 2.68, 35.75], [-3.47, 4.58, 34.91], [-2.89, 0.23, 34.54], [-4.29, 2.69, 33.72], [-2.07, 2.13, 33.32], [-3.81, 5.17, 32.61], [-2.7, 3.23, 31.98], [-3.31, 0.98, 31.6], [-4.73, 3.46, 30.72], [-1.28, 0.76, 30.3], [-2.4, 2.68, 29.66], [-3.48, 4.62, 28.97], [-2.86, 0.21, 28.61], [-4.34, 2.74, 27.74], [-2.05, 2.13, 27.37], [-3.76, 5.19, 26.54], [-2.65, 3.29, 26.14], [-3.37, 1.12, 25.78], [-7.63, 1.91, 36.47], [-4.11, 5.69, 36.13], [-5.22, 1.02, 35.75], [-6.31, 2.92, 34.91], [-5.73, 5.22, 34.54], [-7.13, 1.03, 33.72], [-4.91, 0.46, 33.32], [-6.65, 3.51, 32.61], [-5.54, 1.57, 31.98], [-6.15, 5.96, 31.6], [-7.57, 1.8, 30.71], [-4.13, 5.73, 30.3], [-5.22, 1.02, 29.66], [-6.32, 2.96, 28.95], [-5.7, 5.17, 28.58], [-7.13, 1.05, 27.77], [-4.9, 0.44, 27.37], [-6.7, 3.41, 26.42], [-5.6, 1.51, 26.11], [-6.14, 5.96, 25.8]], "largest_force_eV_per_A": 0.062}, "run_times": ["structure search with the learned potential PET-MAD and D3 (188 atoms): 458 s on 16 vCPUs (AMD EPYC).", "r²SCAN+rVV10 potentials and edges of a bulk crystal in our DFT code (6 atoms): 11 s on 16 vCPUs (AMD EPYC).", "HSE06 band edges of a bulk crystal in our DFT code (6 atoms): 9 s on 16 vCPUs (AMD EPYC).", "r²SCAN+rVV10 relaxation of a slab in our DFT code, 7 runs (80 to 188 atoms): 68 to 1,609 s each on 16 vCPUs (AMD EPYC, Intel Xeon).", "r²SCAN+rVV10 single point of a slab in our DFT code, 3 runs (188 atoms): 262 to 624 s each on 60 vCPUs (AMD EPYC, Intel Xeon).", "r²SCAN+rVV10 single point of a slab in our DFT code, 4 runs (80 to 108 atoms): 41 to 205 s each on 16 vCPUs (AMD EPYC, Intel Xeon)."]}